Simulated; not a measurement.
{"formula": "FrTl4Cl5", "space_group": "Immm", "property": "Bader charges", "method": {"name": "r²SCAN+rVV10, with Bader's analysis of the density", "program": "our DFT code", "known_error": "In our tests on over 100 crystals, our DFT code's and VASP's mean charges of an element differed by 0.01 e in the median, and by about 0.3 e at most, in perchlorates, where our DFT code's match a calculation with all the electrons."}, "notes": ["Sites are numbered by element in the order of the structure's list, and are given only where an element's atoms differ by 0.05 e or more.", "A Bader charge is not an oxidation state: in a salt it's usually smaller, and in an alloy it also counts how the atoms share the space.", "Our own script averages the atoms' charges, and gives any maximum of the density on a bond between two like atoms of a non-metal or metalloid to those atoms.", "The values leave out spin–orbit coupling.", "The remaining notes are on the crystal's structure and ground state.", "Nearly all the compounds of Fr from which the hull is built are copies of like elements' compounds, so a missing competing phase is likelier than usual.", "Without spin–orbit coupling, the gap in r²SCAN+rVV10 of a halide of Tl or Pb is typically about 10% too narrow.", "With spin–orbit coupling a gap in r²SCAN+rVV10 is usually too narrow, so it needn't be nearer the real one than the gap without."], "structure": {"cell": {"a": 4.566, "b": 6.54, "c": 23.036}, "sites": [["Fr", "2a", 0, 0, 0], ["Tl", "4i", 0, 0, 0.207], ["Tl", "4i", 0, 0, 0.3984], ["Cl", "2d", 0.5, 0, 0.5], ["Cl", "4j", 0.5, 0, 0.1146], ["Cl", "4j", 0.5, 0, 0.3061]], "relaxed_in": "r²SCAN+rVV10", "starting_structure": "a guess, made by putting other elements into another crystal's structure, with its cell estimated from like compounds, by learned potentials and a fit to DFT's volumes"}, "values": {"mean_charges_e": {"Fr": 0.86, "Tl": 0.73, "Cl": -0.76}, "charges_of_unlike_sites_e": {"Cl1": -0.78, "Cl2": -0.76, "Cl3": -0.73}, "mean_basin_volumes_Å3": {"Fr": 42.0, "Tl": 33.1, "Cl": 33.8}}, "ground_state": {"method": "r²SCAN+rVV10", "program": "our DFT code", "energy_above_hull_meV_per_atom": 52, "magnetic_order": "none"}, "run_times": {"this_property": ["Our DFT code, r²SCAN+rVV10 single point with Bader charges (10 atoms, 120 k-points): 72 s on 4 vCPUs (Intel Xeon)."]}}